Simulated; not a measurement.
{"material": "R-3 ZnGeO₃(0001) on P-3m1 TiS₂(0001)", "family": "junctions of semiconductors and insulators", "design": {"substrate": "TiS2", "film": "ZnGeO3", "fit": 1}, "method": "One abrupt interface between two stoichiometric slabs in vacuum, at 0 K, with the film strained to the substrate. Indices are on the axes of each space group's standard setting. Each crystal was relaxed beforehand in r²SCAN+rVV10 in VASP. The learned potential PET-MAD ranked its faces and endings, and with D3 chose the arrangement, and but for magnetic metals and some other magnets set the film's thinning and inner displacements and each slab's far face, which DFT holds as they are. r²SCAN+rVV10 in our DFT code (PAW, 480 eV, dipole correction) relaxed up to 6 Å on each side of the interface, and the same atoms of each slab alone, for up to three pairs of endings. The values are those of the pair with the highest work of separation less the cost of its two cuts, which is the potential's less what the bare slabs gain in DFT. Band edges are those of the unstrained bulk crystals in HSE06, plus any spin–orbit shift from r²SCAN in VASP, lined up by the atoms' potentials in each slab's middle, and followed to the interface along any field there.", "check_against_measurements": {"summary": "The valence offsets were compared with published measurements on 103 pairs, whatever face was measured, and the conduction offsets on 40, many of them derived from measured gaps. They were 0.91 and 0.93 eV off (root mean square). Half of the valence offsets were within 0.38 eV, but 19 missed by over 1 eV, and the worst by 3.9 eV. Sorted afterwards, those with a face that is said to be made neutral by a partly filled plane, or with a warning of a field, did no better than predicting no change, and those with a gap of over 6 eV were about 1.2 eV off. The work and the dipole are unchecked. About a fifth of the library was added after this comparison: most of its magnets, ordered alloys and semimetals, every crystal of over 24 atoms, and those with Pr, Nd or a noble gas.", "properties": {"valence offset": {"bar": "missed, with a mean error in a change of 0.92 eV, against a bar of 0.35 and 1.76 for predicting no change", "least_change_taken_as_resolved": "0.95 eV"}, "conduction offset": {"bar": "missed, with a mean error in a change of 0.70 eV, against a bar of 0.35 and 1.42 for predicting no change", "least_change_taken_as_resolved": "0.95 eV"}}}, "known_limit": "Our DFT code often warns that a k-mesh, which is shifted off Γ, lacks the crystal's symmetry. For 107 bulk crystals with that warning, the HSE06 gaps were within 0.1 eV of VASP's. Its effect on the slabs is untested.", "warnings": ["Nothing tests how far the two crystals would react in time, or whether this interface could be grown. Other faces, endings or oxygen contents can give very different values."], "substrate": {"formula": "TiS2", "space_group": "P-3m1", "lattice_lengths_A": [3.412, 3.412, 5.724], "face": "(0001)", "cells_in_the_ending": 1, "outer_planes_before_relaxing": "S, Ti at 1.4 Å, S at 2.8 Å", "on_the_relaxed_bare_face": "each element's outermost atom lies at a depth of 0.0 Å for S and 1.4 Å for Ti", "hse06_gap_eV": 0.61, "r2scan_rvv10_gap_without_spin_orbit_coupling_eV": 0.12, "spin_orbit_coupling_included": false, "bare_ionisation_energy_eV": 6.28, "bare_electron_affinity_eV": 5.66}, "film": {"formula": "ZnGeO3", "space_group": "R-3", "lattice_lengths_A": [4.965, 4.965, 13.788], "face": "(0001)", "cells_in_the_ending": 1, "outer_planes_before_relaxing": "Zn, O₃ at 0.8 Å, Ge₂ at 1.8 Å, O₃ at 2.9 Å", "on_the_relaxed_bare_face": "each element's outermost atom lies at a depth of 0.0 Å for Zn, 0.2 Å for O and 1.1 Å for Ge", "note": "The lattice lengths are the unstrained crystal's, and the bare levels the strained film's.", "hse06_gap_eV": 4.46, "r2scan_rvv10_gap_without_spin_orbit_coupling_eV": 3.2, "spin_orbit_coupling_included": true, "bare_ionisation_energy_eV": 8.21, "bare_electron_affinity_eV": 3.75}, "fit": "3 cells of ZnGeO₃(0001) on 7 of TiS₂(0001), with [1-100] along [5-4-10], in 70.6 Å² and 204 atoms; the film is strained by +5.0% and +5.0% in the plane and −3.2% along its normal", "values": {"valence_offset_eV": -1.6, "conduction_offset_eV": 2.25, "work_of_separation_J_per_m2": 0.44, "shortest_distance_across_A": 2.68, "interface_dipole_eV": 0.34, "alignment": "straddling (type I), with the lower conduction edge in TiS₂ and the higher valence edge in TiS₂"}, "standard_errors": {}, "definitions": {"valence_offset_eV": "The film's valence edge less the substrate's.", "conduction_offset_eV": "The film's conduction edge less the substrate's.", "work_of_separation_J_per_m2": "The energy to part the interface into two relaxed slabs, with the film still strained.", "shortest_distance_across_A": "The shortest distance between an atom of the substrate and one of the film.", "interface_dipole_eV": "How far joining raises the film's levels against the substrate's, from where a common vacuum level puts them."}, "search": ["the learned potential PET-MAD, with D3's dispersion, relaxed 32 placings, and has a work of separation of 0.53 J/m² for this one", "TiS₂ ends, before relaxing and in one cell of its face, in S, Ti at 1.4 Å, S at 2.8 Å", "ZnGeO₃ ends, before relaxing and in one cell of its face, in Zn, O₃ at 0.8 Å, Ge₂ at 1.8 Å, O₃ at 2.9 Å"], "other_endings": [], "bonding": "shortest distance across 2.68 Å (Zn–S, the film's atom first); contacts within 1.17 times their covalent radii and 0.7 Å of both atoms' shortest: none", "structure": {"cell_A": [[-1.706, 8.865, 0.0], [-6.824, -5.91, 0.0], [0.0, 0.0, 51.84]], "symbols": "S Ti S S Ti S S Ti S S Ti S S Ti S S Ti S S Ti S S Ti S S Ti S S Ti S S Ti S S Ti S S Ti S S Ti S S Ti S S Ti S S Ti S S Ti S S Ti S S Ti S S Ti S S Ti S S Ti S S Ti S S Ti S S Ti S S Ti S S Ti S Zn O O O Ge Ge O O O Zn Zn O O O Ge Ge O O O Zn Zn O O O Ge Ge O O O Zn Zn O O O Ge Ge O O O Zn Zn O O O Ge Ge O O O Zn Zn O O O Ge Ge O O O Zn Zn O O O Ge Ge O O O Zn Zn O O O Ge Ge O O O Zn Zn O O O Ge Ge O O O Zn Zn O O O Ge Ge O O O Zn Zn O O O Ge Ge O O O Zn Zn O O O Ge Ge O O O Zn", "substrate_atoms": 84, "positions_from_the_learned_potential_A": [[-3.41, -1.98, 6.71], [-5.12, -2.97, 8.12], [-5.12, -0.99, 9.53], [-3.41, -1.97, 12.44], [-5.12, -2.96, 13.84], [-5.12, -0.98, 15.25], [-3.41, -1.97, 18.16], [-5.12, -2.96, 19.57], [-5.12, -0.98, 20.97], [-3.37, -1.95, 23.91], [-5.14, -2.89, 25.27], [-5.1, -0.95, 26.67], [-5.12, 0.98, 6.71], [-6.83, -0.01, 8.12], [-6.83, 1.97, 9.53], [-5.12, 0.98, 12.44], [-6.82, -0.0, 13.84], [-6.82, 1.97, 15.25], [-5.12, 0.98, 18.16], [-6.82, -0.0, 19.57], [-6.82, 1.97, 20.97], [-5.11, 1.03, 23.84], [-6.8, 0.05, 25.27], [-6.82, 2.01, 26.67], [-1.71, 0.98, 6.71], [-3.42, -0.01, 8.12], [-3.41, 1.97, 9.53], [-1.71, 0.98, 12.44], [-3.41, -0.0, 13.84], [-3.41, 1.97, 15.25], [-1.71, 0.98, 18.16], [-3.41, -0.0, 19.57], [-3.41, 1.97, 20.97], [-1.69, 1.02, 23.86], [-3.41, 0.04, 25.27], [-3.4, 2.02, 26.67], [-3.41, 3.93, 6.71], [-5.12, 2.94, 8.12], [-5.12, 4.92, 9.53], [-3.41, 3.94, 12.44], [-5.12, 2.96, 13.84], [-5.12, 4.93, 15.25], [-3.41, 3.94, 18.16], [-5.12, 2.96, 19.57], [-5.12, 4.93, 20.97], [-3.4, 4.02, 23.91], [-5.1, 2.98, 25.27], [-5.15, 4.94, 26.73], [-6.83, 3.93, 6.71], [-1.71, 8.85, 8.12], [-6.83, -3.94, 9.53], [-6.82, 3.94, 12.44], [0.0, 0.0, 13.84], [-6.82, -3.94, 15.25], [-6.82, 3.94, 18.16], [0.0, 0.0, 19.57], [-6.82, -3.94, 20.97], [-6.81, 3.99, 23.86], [-6.78, -5.85, 25.27], [-6.81, -3.89, 26.68], [-6.83, -1.98, 6.71], [-1.71, 2.94, 8.12], [-1.71, 4.92, 9.53], [-6.82, -1.97, 12.44], [-1.71, 2.96, 13.84], [-1.71, 4.93, 15.25], [-6.82, -1.97, 18.16], [-1.71, 2.96, 19.57], [-1.71, 4.93, 20.97], [-6.83, -1.93, 23.86], [-1.7, 2.96, 25.27], [-1.65, 4.96, 26.74], [-1.71, 6.89, 6.71], [-3.42, 5.9, 8.12], [-1.71, -0.99, 9.53], [-1.71, 6.9, 12.44], [-3.41, 5.91, 13.84], [-1.71, -0.98, 15.25], [-1.71, 6.9, 18.16], [-3.41, 5.91, 19.57], [-1.71, -0.98, 20.97], [-1.73, 6.92, 23.91], [-3.39, 5.96, 25.38], [-1.7, -0.89, 26.73], [-5.66, 4.1, 45.13], [-5.01, 5.9, 44.95], [-2.43, 4.74, 44.95], [-2.72, 7.56, 44.95], [-4.52, -1.81, 44.05], [-3.39, 6.07, 43.89], [-2.93, -1.62, 42.92], [-5.49, -0.52, 42.92], [-5.16, -3.29, 42.92], [-5.66, 4.1, 42.18], [-4.52, -1.81, 41.18], [-2.12, 4.91, 40.5], [-1.3, -1.12, 40.5], [-5.03, 5.56, 40.5], [-3.38, 6.07, 39.62], [-5.66, 4.1, 39.32], [-1.81, 6.24, 38.44], [-2.62, -1.52, 38.44], [-4.02, 4.61, 38.45], [-4.52, -1.81, 37.77], [-3.38, 6.07, 36.73], [-6.1, -1.99, 36.05], [-3.58, -3.09, 36.05], [-3.89, -0.35, 36.05], [-2.25, 0.16, 35.18], [-4.52, -1.81, 34.87], [-5.79, -0.65, 34.0], [-4.89, -3.48, 33.99], [-2.88, -1.3, 34.0], [-3.38, 6.06, 33.3], [-5.66, 4.08, 32.25], [-4.98, 5.87, 31.6], [-2.43, 4.78, 31.6], [-2.75, 7.54, 31.59], [-4.54, -1.82, 30.62], [-3.38, 6.06, 30.46], [-2.92, -1.66, 29.56], [-5.53, -0.49, 29.57], [-5.2, -3.31, 29.56], [-2.23, 0.11, 29.15], [-2.25, 0.16, 45.13], [-1.6, 1.96, 44.95], [-7.55, 3.76, 44.95], [-6.13, -2.29, 44.95], [-2.82, 3.11, 44.05], [-6.8, -3.78, 43.89], [-1.22, 3.3, 42.92], [-3.78, 4.4, 42.92], [-3.45, 1.63, 42.92], [-2.25, 0.16, 42.18], [-2.82, 3.12, 41.18], [-7.24, 3.92, 40.5], [-6.42, -2.1, 40.5], [-1.61, 1.62, 40.5], [-6.8, -3.78, 39.62], [-2.25, 0.16, 39.32], [-5.22, -3.61, 38.44], [-0.91, 3.41, 38.44], [-0.61, 0.67, 38.45], [-2.82, 3.11, 37.77], [-6.8, -3.78, 36.73], [-4.4, 2.94, 36.05], [-1.87, 1.84, 36.05], [-2.18, 4.57, 36.05], [-7.36, -0.83, 35.18], [-2.82, 3.11, 34.87], [-4.08, 4.27, 34.0], [-3.19, 1.44, 33.99], [-1.17, 3.62, 34.0], [-6.8, -3.78, 33.31], [-2.26, 0.15, 32.26], [-1.56, 1.94, 31.6], [-7.56, 3.79, 31.6], [-6.16, -2.32, 31.6], [-2.8, 3.1, 30.63], [-6.8, -3.79, 30.46], [-1.19, 3.27, 29.56], [-3.75, 4.42, 29.57], [-3.46, 1.57, 29.58], [-7.41, -0.83, 29.14], [-7.37, -0.83, 45.13], [-6.72, 0.98, 44.95], [-4.14, -0.18, 44.95], [-4.43, 2.64, 44.95], [-7.94, 2.13, 44.05], [-5.09, 1.14, 43.89], [-6.34, 2.32, 42.92], [-0.37, 0.46, 42.92], [-1.75, 6.56, 42.92], [-7.37, -0.83, 42.18], [-7.93, 2.13, 41.18], [-3.83, -0.02, 40.5], [-4.71, 2.82, 40.5], [-6.73, 0.63, 40.5], [-5.09, 1.14, 39.62], [-7.37, -0.83, 39.32], [-3.51, 1.32, 38.44], [-6.03, 2.42, 38.44], [-5.72, -0.32, 38.45], [-7.93, 2.13, 37.77], [-5.09, 1.14, 36.73], [-2.69, 7.86, 36.05], [-6.99, 0.85, 36.05], [-7.3, 3.59, 36.05], [-5.66, 4.1, 35.18], [-7.94, 2.13, 34.87], [-0.67, 0.33, 34.0], [-1.48, 6.37, 33.99], [-6.29, 2.64, 34.0], [-5.09, 1.14, 33.31], [-7.36, -0.82, 32.26], [-6.69, 0.98, 31.59], [-4.15, -0.16, 31.6], [-4.43, 2.6, 31.6], [-7.93, 2.13, 30.62], [-5.09, 1.14, 30.46], [-6.28, 2.34, 29.58], [-0.36, 0.49, 29.56], [-1.78, 6.56, 29.56], [-5.63, 4.13, 29.13]], "relaxed_positions_A": [[-3.41, -1.98, 6.71], [-5.12, -2.97, 8.12], [-5.12, -0.99, 9.53], [-3.41, -1.97, 12.44], [-5.12, -2.96, 13.84], [-5.12, -0.98, 15.25], [-3.41, -1.97, 18.16], [-5.12, -2.96, 19.57], [-5.12, -0.98, 20.97], [-3.38, -1.97, 23.91], [-5.14, -2.92, 25.28], [-5.11, -0.97, 26.67], [-5.12, 0.98, 6.71], [-6.83, -0.01, 8.12], [-6.83, 1.97, 9.53], [-5.12, 0.98, 12.44], [-6.82, 0.0, 13.84], [-6.82, 1.97, 15.25], [-5.12, 0.98, 18.16], [-6.82, 0.0, 19.57], [-6.82, 1.97, 20.97], [-5.11, 1.0, 23.87], [-6.81, 0.03, 25.28], [-6.82, 1.98, 26.67], [-1.71, 0.98, 6.71], [-3.42, -0.01, 8.12], [-3.41, 1.97, 9.53], [-1.71, 0.98, 12.44], [-3.41, 0.0, 13.84], [-3.41, 1.97, 15.25], [-1.71, 0.98, 18.16], [-3.41, 0.0, 19.57], [-3.41, 1.97, 20.97], [-1.7, 1.0, 23.88], [-3.41, 0.02, 25.28], [-3.4, 1.99, 26.67], [-3.41, 3.93, 6.71], [-5.12, 2.94, 8.12], [-5.12, 4.92, 9.53], [-3.41, 3.94, 12.44], [-5.12, 2.96, 13.84], [-5.12, 4.93, 15.25], [-3.41, 3.94, 18.16], [-5.12, 2.96, 19.57], [-5.12, 4.93, 20.97], [-3.4, 3.99, 23.92], [-5.11, 2.96, 25.28], [-5.14, 4.92, 26.72], [-6.83, 3.93, 6.71], [-1.71, 8.85, 8.12], [-6.83, -3.94, 9.53], [-6.82, 3.94, 12.44], [0.0, 0.0, 13.84], [-6.82, -3.94, 15.25], [-6.82, 3.94, 18.16], [0.0, 0.0, 19.57], [-6.82, -3.94, 20.97], [-6.81, 3.96, 23.87], [-6.79, -5.88, 25.28], [-6.82, -3.92, 26.69], [-6.83, -1.98, 6.71], [-1.71, 2.94, 8.12], [-1.71, 4.92, 9.53], [-6.82, -1.97, 12.44], [-1.71, 2.96, 13.84], [-1.71, 4.93, 15.25], [-6.82, -1.97, 18.16], [-1.71, 2.96, 19.57], [-1.71, 4.93, 20.97], [-6.83, -1.95, 23.87], [-1.7, 2.95, 25.29], [-1.67, 4.94, 26.73], [-1.71, 6.89, 6.71], [-3.42, 5.9, 8.12], [-1.71, -0.99, 9.53], [-1.71, 6.9, 12.44], [-3.41, 5.91, 13.84], [-1.71, -0.98, 15.25], [-1.71, 6.9, 18.16], [-3.41, 5.91, 19.57], [-1.71, -0.98, 20.97], [-1.73, 6.9, 23.91], [-3.4, 5.93, 25.35], [-1.7, -0.93, 26.72], [-5.67, 4.09, 45.13], [-5.02, 5.89, 44.95], [-2.44, 4.73, 44.95], [-2.73, 7.55, 44.95], [-4.53, -1.82, 44.05], [-3.39, 6.06, 43.89], [-2.93, -1.63, 42.92], [-5.49, -0.53, 42.92], [-5.17, -3.3, 42.92], [-5.67, 4.09, 42.18], [-4.53, -1.82, 41.19], [-2.13, 4.9, 40.5], [-1.31, -1.13, 40.5], [-5.03, 5.55, 40.5], [-3.39, 6.06, 39.63], [-5.67, 4.09, 39.32], [-1.81, 6.23, 38.45], [-2.62, -1.53, 38.44], [-4.02, 4.6, 38.45], [-4.53, -1.82, 37.77], [-3.39, 6.06, 36.73], [-6.11, -2.0, 36.05], [-3.58, -3.1, 36.05], [-3.89, -0.36, 36.05], [-2.25, 0.15, 35.18], [-4.53, -1.82, 34.87], [-5.79, -0.66, 34.0], [-4.9, -3.5, 33.99], [-2.89, -1.31, 34.0], [-3.39, 6.05, 33.34], [-5.66, 4.07, 32.29], [-4.99, 5.86, 31.58], [-2.42, 4.77, 31.6], [-2.75, 7.54, 31.58], [-4.54, -1.83, 30.63], [-3.39, 6.05, 30.48], [-2.92, -1.67, 29.56], [-5.52, -0.49, 29.57], [-5.2, -3.33, 29.57], [-2.24, 0.12, 29.27], [-2.26, 0.15, 45.13], [-1.61, 1.95, 44.95], [-7.56, 3.75, 44.95], [-6.14, -2.3, 44.95], [-2.82, 3.1, 44.05], [-6.81, -3.79, 43.89], [-1.23, 3.29, 42.92], [-3.79, 4.39, 42.92], [-3.46, 1.62, 42.92], [-2.26, 0.15, 42.18], [-2.82, 3.11, 41.19], [-7.24, 3.91, 40.5], [-6.43, -2.11, 40.5], [-1.62, 1.61, 40.5], [-6.8, -3.79, 39.63], [-2.25, 0.15, 39.32], [-5.23, -3.62, 38.45], [-0.92, 3.4, 38.44], [-0.61, 0.66, 38.45], [-2.82, 3.1, 37.77], [-6.8, -3.79, 36.73], [-4.4, 2.93, 36.05], [-1.88, 1.83, 36.05], [-2.19, 4.56, 36.05], [-7.37, -0.84, 35.18], [-2.82, 3.1, 34.87], [-4.09, 4.26, 34.0], [-3.19, 1.43, 33.99], [-1.18, 3.61, 34.0], [-6.8, -3.8, 33.34], [-2.26, 0.14, 32.29], [-1.57, 1.94, 31.6], [-7.55, 3.78, 31.59], [-6.17, -2.32, 31.59], [-2.81, 3.1, 30.64], [-6.8, -3.79, 30.47], [-1.19, 3.26, 29.56], [-3.75, 4.42, 29.56], [-3.47, 1.59, 29.57], [-7.4, -0.84, 29.25], [-7.38, -0.84, 45.13], [-6.72, 0.97, 44.95], [-4.14, -0.19, 44.95], [-4.43, 2.63, 44.95], [-7.94, 2.12, 44.05], [-5.1, 1.13, 43.89], [-6.35, 2.31, 42.92], [-0.37, 0.45, 42.92], [-1.75, 6.55, 42.92], [-7.37, -0.84, 42.18], [-7.94, 2.12, 41.19], [-3.83, -0.03, 40.5], [-4.72, 2.81, 40.5], [-6.74, 0.62, 40.5], [-5.1, 1.13, 39.63], [-7.37, -0.84, 39.32], [-3.52, 1.3, 38.45], [-6.04, 2.41, 38.44], [-5.73, -0.33, 38.45], [-7.94, 2.12, 37.77], [-5.1, 1.13, 36.73], [-2.69, 7.85, 36.05], [-6.99, 0.84, 36.05], [-7.31, 3.58, 36.05], [-5.66, 4.09, 35.18], [-7.94, 2.12, 34.87], [-0.68, 0.32, 34.0], [-1.49, 6.35, 33.99], [-6.3, 2.63, 34.0], [-5.09, 1.13, 33.35], [-7.36, -0.82, 32.29], [-6.69, 0.98, 31.59], [-4.15, -0.17, 31.59], [-4.44, 2.59, 31.6], [-7.94, 2.13, 30.62], [-5.09, 1.14, 30.47], [-6.29, 2.31, 29.56], [-0.36, 0.49, 29.55], [-1.79, 6.56, 29.55], [-5.64, 4.11, 29.22]], "largest_force_eV_per_A": 0.222}, "run_times": ["structure search with the learned potential PET-MAD and D3 (204 atoms): 863 s on 16 vCPUs (AMD EPYC).", "r²SCAN+rVV10 potentials and edges of a bulk crystal in our DFT code, 2 runs (3 to 10 atoms): 5 to 9 s each on 16 vCPUs (AMD EPYC, Intel Xeon).", "HSE06 band edges of a bulk crystal in our DFT code, 2 runs (3 to 10 atoms): 12 to 26 s each on 16 vCPUs (Intel Xeon).", "r²SCAN+rVV10 relaxation of a slab in our DFT code, 3 runs (84 to 204 atoms): 35 to 858 s each on 16 vCPUs (Intel Xeon).", "r²SCAN+rVV10 single point of a slab in our DFT code (204 atoms): 209 s on 60 vCPUs (Intel Xeon).", "r²SCAN+rVV10 single point of a slab in our DFT code, 2 runs (84 to 120 atoms): 113 to 149 s each on 16 vCPUs (Intel Xeon)."]}